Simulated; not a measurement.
{"series": "Ordered monolayers: R–COOH → RCOO* + ½ H₂; bare Pt(111); 4.28 molecules per nm²", "what_changes": "the tail", "about": "These values are gathered from the members' own records, and the series may have further members that aren't given here. A pair of members is compared in the methods that have both. The methods disagree on it if two put it in opposite orders, each by more than any stated margin, and it's otherwise too close to tell if one is within that margin. Signs are counted likewise. A percentage is null where the mean size is within the margin. Agreement between methods doesn't show that they're right.", "quantities": [{"quantity": "the energy of the equation, per molecule, in eV", "methods_and_checks": ["Plane-wave PAW DFT in VASP 6.6.1, at 0 K with no vibrations. rev-vdW-DF2 relaxed the structures, and r²SCAN+rVV10, optB88-vdW and BEEF-vdW are single points on those. These calculations missed our marks against measured monolayers, as their changes of work function are off by 69 to 87%, mostly too negative, and their energies are unchecked. A second, harder search of 55 random layers found a packing over 0.1 eV lower for 3 of them, by up to 0.3 eV (16%). It moved their changes of work function, which depend strongly on the packing, by about 0.14 eV (12%) on average, and by up to 1.6 eV."], "members": [{"member": "R = ethyl", "rev-vdW-DF2": -0.44, "r²SCAN+rVV10": -0.59, "optB88-vdW": -0.56, "BEEF-vdW": -0.07}, {"member": "R = butyl", "rev-vdW-DF2": -0.64, "r²SCAN+rVV10": -0.8, "optB88-vdW": -0.84, "BEEF-vdW": -0.21}, {"member": "R = pentafluorophenyl", "rev-vdW-DF2": -0.77, "r²SCAN+rVV10": -1.03, "optB88-vdW": -1.03, "BEEF-vdW": -0.4}, {"member": "R = phenyl", "note": "This layer is overcrowded: in rev-vdW-DF2 that of 3.75 per nm², at -0.72 eV a molecule, is lower even per area.", "rev-vdW-DF2": -0.59, "r²SCAN+rVV10": -0.78, "optB88-vdW": -0.77, "BEEF-vdW": -0.15}, {"member": "R = benzyl", "note": "This layer is overcrowded: in rev-vdW-DF2 that of 3.75 per nm², at -0.85 eV a molecule, is lower even per area.", "rev-vdW-DF2": -0.68, "r²SCAN+rVV10": -0.9, "optB88-vdW": -0.89, "BEEF-vdW": 0.03}, {"member": "R = octyl", "rev-vdW-DF2": -0.84, "r²SCAN+rVV10": -0.97, "optB88-vdW": -1.14, "BEEF-vdW": -0.45}, {"member": "R = 11-aminoundecyl", "rev-vdW-DF2": -1.19, "r²SCAN+rVV10": -1.37, "optB88-vdW": -1.63, "BEEF-vdW": -0.51}, {"member": "R = 11-hydroxyundecyl", "rev-vdW-DF2": -1.19, "r²SCAN+rVV10": -1.37, "optB88-vdW": -1.63, "BEEF-vdW": -0.51}, {"member": "R = undec-10-enyl", "rev-vdW-DF2": -1.08, "r²SCAN+rVV10": -1.26, "optB88-vdW": -1.5, "BEEF-vdW": -0.58}, {"member": "R = undecyl", "rev-vdW-DF2": -1.07, "r²SCAN+rVV10": -1.24, "optB88-vdW": -1.5, "BEEF-vdW": -0.57}, {"member": "R = 12,12,12-trifluorododecyl", "rev-vdW-DF2": -1.21, "r²SCAN+rVV10": -1.41, "optB88-vdW": -1.7, "BEEF-vdW": -0.73}, {"member": "R = biphenyl-4-yl", "rev-vdW-DF2": -0.89, "r²SCAN+rVV10": -1.06, "optB88-vdW": -1.19, "BEEF-vdW": -0.38}, {"member": "R = dodecyl", "rev-vdW-DF2": -1.23, "r²SCAN+rVV10": -1.39, "optB88-vdW": -1.69, "BEEF-vdW": -0.69}, {"member": "R = octadecyl", "rev-vdW-DF2": -1.72, "r²SCAN+rVV10": -1.9, "optB88-vdW": -2.4, "BEEF-vdW": -1.06}], "agreement": {"margin": 0.1, "all methods": {"on_each_member's_sign": {"agree": 12, "disagree": 0, "too_close_to_tell": 2}, "on_each_pair's_order": {"agree": 68, "disagree": 1, "too_close_to_tell": 22}}, "r²SCAN+rVV10 against rev-vdW-DF2": {"on_each_member's_sign": {"agree": 14, "disagree": 0}, "on_each_pair's_order": {"agree": 76, "disagree": 0, "too_close_to_tell": 15}, "mean_difference": -0.181, "mean_absolute_difference_as_percent_of_the_mean_size": 18.7, "mean_absolute_difference_in_changes_between_members_as_percent_of_their_mean_size": 8.8}, "optB88-vdW against rev-vdW-DF2": {"on_each_member's_sign": {"agree": 14, "disagree": 0}, "on_each_pair's_order": {"agree": 78, "disagree": 0, "too_close_to_tell": 13}, "mean_difference": -0.352, "mean_absolute_difference_as_percent_of_the_mean_size": 36.4, "mean_absolute_difference_in_changes_between_members_as_percent_of_their_mean_size": 45.4}, "BEEF-vdW against rev-vdW-DF2": {"on_each_member's_sign": {"agree": 12, "disagree": 0, "too_close_to_tell": 2}, "on_each_pair's_order": {"agree": 69, "disagree": 0, "too_close_to_tell": 22}, "mean_difference": 0.519, "mean_absolute_difference_as_percent_of_the_mean_size": 53.6, "mean_absolute_difference_in_changes_between_members_as_percent_of_their_mean_size": 35.7}}}, {"quantity": "the change of work function, in eV", "methods_and_checks": ["Plane-wave PAW DFT in VASP 6.6.1, at 0 K with no vibrations. rev-vdW-DF2 relaxed the structures, and r²SCAN+rVV10, optB88-vdW and BEEF-vdW are single points on those. These calculations missed our marks against measured monolayers, as their changes of work function are off by 69 to 87%, mostly too negative, and their energies are unchecked. A second, harder search of 55 random layers found a packing over 0.1 eV lower for 3 of them, by up to 0.3 eV (16%). It moved their changes of work function, which depend strongly on the packing, by about 0.14 eV (12%) on average, and by up to 1.6 eV."], "members": [{"member": "R = ethyl", "rev-vdW-DF2": -2.03, "r²SCAN+rVV10": -2.02, "optB88-vdW": -1.96, "BEEF-vdW": -1.84}, {"member": "R = butyl", "rev-vdW-DF2": -1.93, "r²SCAN+rVV10": -1.92, "optB88-vdW": -1.88, "BEEF-vdW": -1.76}, {"member": "R = pentafluorophenyl", "rev-vdW-DF2": -0.37, "r²SCAN+rVV10": -0.39, "optB88-vdW": -0.3, "BEEF-vdW": -0.16}, {"member": "R = phenyl", "note": "This layer is overcrowded: in rev-vdW-DF2 that of 3.75 per nm², at -0.72 eV a molecule, is lower even per area.", "rev-vdW-DF2": -2.23, "r²SCAN+rVV10": -2.25, "optB88-vdW": -2.19, "BEEF-vdW": -2.07}, {"member": "R = benzyl", "note": "This layer is overcrowded: in rev-vdW-DF2 that of 3.75 per nm², at -0.85 eV a molecule, is lower even per area.", "rev-vdW-DF2": -1.75, "r²SCAN+rVV10": -1.73, "optB88-vdW": -1.68, "BEEF-vdW": -1.58}, {"member": "R = octyl", "rev-vdW-DF2": -2.08, "r²SCAN+rVV10": -2.07, "optB88-vdW": -2.01, "BEEF-vdW": -1.88}, {"member": "R = 11-aminoundecyl", "rev-vdW-DF2": -2.72, "r²SCAN+rVV10": -2.72, "optB88-vdW": -2.67, "BEEF-vdW": -2.53}, {"member": "R = 11-hydroxyundecyl", "rev-vdW-DF2": -2.45, "r²SCAN+rVV10": -2.45, "optB88-vdW": -2.4, "BEEF-vdW": -2.27}, {"member": "R = undec-10-enyl", "rev-vdW-DF2": -1.7, "r²SCAN+rVV10": -1.68, "optB88-vdW": -1.65, "BEEF-vdW": -1.52}, {"member": "R = undecyl", "rev-vdW-DF2": -2.01, "r²SCAN+rVV10": -2.01, "optB88-vdW": -1.96, "BEEF-vdW": -1.82}, {"member": "R = 12,12,12-trifluorododecyl", "rev-vdW-DF2": -0.63, "r²SCAN+rVV10": -0.61, "optB88-vdW": -0.57, "BEEF-vdW": -0.43}, {"member": "R = biphenyl-4-yl", "rev-vdW-DF2": -2.34, "r²SCAN+rVV10": -2.35, "optB88-vdW": -2.26, "BEEF-vdW": -2.17}, {"member": "R = dodecyl", "rev-vdW-DF2": -2.08, "r²SCAN+rVV10": -2.07, "optB88-vdW": -2.03, "BEEF-vdW": -1.91}, {"member": "R = octadecyl", "rev-vdW-DF2": -2.02, "r²SCAN+rVV10": -2.01, "optB88-vdW": -1.94, "BEEF-vdW": -1.83}], "agreement": {"margin": 0.3, "all methods": {"on_each_member's_sign": {"agree": 13, "disagree": 0, "too_close_to_tell": 1}, "on_each_pair's_order": {"agree": 52, "disagree": 0, "too_close_to_tell": 39}}, "r²SCAN+rVV10 against rev-vdW-DF2": {"on_each_member's_sign": {"agree": 14, "disagree": 0}, "on_each_pair's_order": {"agree": 57, "disagree": 0, "too_close_to_tell": 34}, "mean_difference": 0.00429, "mean_absolute_difference_as_percent_of_the_mean_size": 0.6, "mean_absolute_difference_in_changes_between_members_as_percent_of_their_mean_size": 2.3}, "optB88-vdW against rev-vdW-DF2": {"on_each_member's_sign": {"agree": 13, "disagree": 0, "too_close_to_tell": 1}, "on_each_pair's_order": {"agree": 54, "disagree": 0, "too_close_to_tell": 37}, "mean_difference": 0.06, "mean_absolute_difference_as_percent_of_the_mean_size": 3.2, "mean_absolute_difference_in_changes_between_members_as_percent_of_their_mean_size": 2.2}, "BEEF-vdW against rev-vdW-DF2": {"on_each_member's_sign": {"agree": 13, "disagree": 0, "too_close_to_tell": 1}, "on_each_pair's_order": {"agree": 55, "disagree": 0, "too_close_to_tell": 36}, "mean_difference": 0.184, "mean_absolute_difference_as_percent_of_the_mean_size": 9.8, "mean_absolute_difference_in_changes_between_members_as_percent_of_their_mean_size": 2.5}}}]}